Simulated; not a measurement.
{"formula": "BaIr2Al2", "space_group": "P4/nmm", "property": "plasma frequency and Fermi velocity", "method": {"name": "r²SCAN", "program": "The DFT code and BoltzTraP2 26.3.1", "known_error": "In our tests on 28 metals, its plasma frequencies missed the measured ones by 13% in the median and were mostly too high, most of all in the magnets Fe and FeSn, at 1.7 and 2.6 times the measured."}, "notes": ["BoltzTraP2 interpolated the bands from 252 irreducible k-points. The sums over the Fermi surface are at 300 K, without spin–orbit coupling. The plasma frequency is Drude's, unscreened. All electrons are taken to have one mean free path λ, which isn't calculated. Correlations that make electrons heavier are left out."], "values": {"plasma_frequency_eV": 3.68, "rms_fermi_velocity_1e5_m_per_s": 4.92, "resistivity_times_mean_free_path_1e-16_ohm_m2": 19.5, "lowest_plasma_frequency_eV": 2.64, "highest_plasma_frequency_eV": 4.1, "resistivity_times_mean_free_path_along_best_axis_1e-16_ohm_m2": 15.8, "resistivity_times_mean_free_path_along_worst_axis_1e-16_ohm_m2": 36.5}, "structure": {"origin_choice": 2, "cell": {"a": 4.362, "c": 10.568}, "sites": [["Ba", "2c", 0.25, 0.25, 0.2421], ["Ir", "2a", 0.75, 0.25, 0], ["Ir", "2c", 0.25, 0.25, 0.6241], ["Al", "2b", 0.75, 0.25, 0.5], ["Al", "2c", 0.25, 0.25, 0.8874]], "relaxed_in": "r²SCAN", "starting_structure": "a guess, made by putting other elements into a known structure and scaling its cell"}, "ground_state": {"method": "r²SCAN", "program": "dft", "energy_above_hull_meV_per_atom": 166, "magnetic_order": "none"}, "notes_on_the_results": {"notes": ["The plasma frequency is 4.10 eV in the ab plane and 2.64 along c, with a root mean square of 3.68. On their own k-mesh, these sums have 0.43 states per eV and atom at the Fermi level.", "The resistivity times λ is 15.8 × 10⁻¹⁶ Ω m² in the ab plane and 36.5 along c, with a harmonic mean of 19.5."]}, "run_times": {"this_property": ["r²SCAN single point with band energies (10 atoms, 256 k-points, bands at 50 k-points): 23 s on 4 vCPUs (AMD EPYC).", "r²SCAN single point with band energies, 4 runs (10 atoms, 256 k-points): from 8 s (bands at 115 k-points) to 15 s (bands at 320 k-points) on 16 vCPUs (AMD EPYC), summing to 45 s.", "BoltzTraP2, band interpolation and Boltzmann transport, 3 runs (10 atoms, 7 bands): from 4 s (50 irreducible k-points) to 5 s (252 irreducible k-points) on 4 vCPUs (AMD EPYC), summing to 13 s.", "Together these used 14 vCPU-minutes."]}}